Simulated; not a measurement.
{"title": "C dissolved in Rh, between its sites and at its vacancies", "series": ["C in elemental metals, at vacancies", "C in elemental metals, between the sites", "Light impurities in Rh, at vacancies", "Light impurities in Rh, between the sites"], "method": "Plane-wave PAW DFT in VASP 6.6.1, in a neutral periodic cell of the ideal crystal, of fixed size, with no spin–orbit coupling. The supercells have no spin, though PBEsol tested the guest's main structures for a moment. The learned potentials PET-OMat-S 1.0 and PET-MAD-S 1.6 proposed structures and shaped the optimiser's steps, and give none of the values. r²SCAN relaxed them with quicker settings: a coarse 2×2×2 k-mesh, a smearing of 0.2 eV, a cutoff of 400 eV, and softer PAW datasets, some with fewer semicore shells. Those also gave the guest's force constants, by central differences with the host held still. Its final energies are single points at 500 eV, with the recommended or harder datasets, on a 5×5×5 mesh in the coarse mesh's density (Harris's energy), extrapolated from a smearing of 0.1 eV to none. For those each structure was given any symmetry that it had within 0.1 Å, and stretched to those datasets' lattice, which was relaxed at 800 eV. r²SCAN+rVV10, PBEsol and RPBE gave single points at those structures on the coarse mesh, stretched to each one's own lattice (for r²SCAN+rVV10 only to first order, by the pressure), and take r²SCAN's correction for the mesh and its force constants. Each relaxed its own gases and elements.", "search": "Each potential relaxed the guest from starts all over the crystal and within 2.8 Å of each vacancy, and shook the lowest forms. r²SCAN screened the unlike low ones by single points, and relaxed the likeliest. A lower form can be missed, and the guest meets no other defect or guest. Twenty random cases were searched again, harder and from another seed but with the same potentials. They gave no lower interstitial, and one trap that was 0.04 eV lower. ", "definitions": "A solution energy is that of putting one guest atom in the crystal, in the lowest form found, and is positive where that costs energy. It's static unless it has the zero-point energies, of the guest and the gas alone. At a vacancy the guest may take the empty site or lie beside it, and the removed atom joins the host. A binding energy is that gained when an interstitial guest meets a vacancy that is already there. A solubility is the guests per host atom in equilibrium with 1 bar of each named gas, for an ideal gas and guests that don't meet. Above about −2 it only says how far the guest's activity must fall for the solution to be dilute, and any compound that the guest forms with the host would cap it. Values at a temperature count the guest's own harmonic vibrations and its equivalent places, but not the host's vibrations, expansion, melting or changes of phase, which can be worth a decade or two. A relaxation volume is the defect's swelling of the crystal at a fixed shape: the rise in the cell's pressure times its volume, over the bulk modulus for an even scaling of the perfect crystal. A free crystal's can differ much where the crystal is anisotropic or its atoms shift under pressure, and a small one even in sign. The strain energy is roughly what the even swelling would release, and hasn't been taken off.", "known_errors": "The main method was set against measurements of B, C, N or O in metals, few of which are the metals of chips: 4 heats of solution were off by 35% on average (0.32 eV, at worst 0.76, and 1 too high), and their changes between hosts by 29%, with the right sign in 3 of the 3 large ones; 3 heats of solution under −2 eV were off by 3% on average (0.18 eV, at worst 0.25, and 2 too high), and their changes between hosts by 15%, with the right sign in 2 of the 2 large ones; 3 solubilities were off by 1.6 decades on average (at worst 1.6, and 1 too high). That missed our marks for the heats of solution. Any other quantity here is unchecked. In tests, a still finer mesh moved solution and binding energies by up to 0.07 eV (6%) in eight cases, harder datasets at 600 eV by up to 0.04 eV (1%) in six, and a self-consistent density moved five solution energies by up to 0.03 eV (1%). Seventeen metals' vacancies were within 3% of a second program's. The fine mesh's own correction can be 0.6 eV (20 to 60%), so the other methods, which borrow it, aren't wholly independent. The cell's size wasn't tested. Relaxation volumes come from the coarse mesh, and were up to 12% off for five interstitials, and probably about 20% for copper's vacancy, though one doubtful test gave 50%.", "host": {"name": "Rh", "structure": "face-centred cubic", "space_group": "Fm-3m (225)", "r²SCAN lattice constants, Å": [3.806, 3.806, 3.806], "r²SCAN bulk modulus, under a uniform stretch with no relaxation, GPa": 282, "supercell": "108 sites, about 11 Å or more from their images"}, "forms": {"as an interstitial": {"solution energy, eV": {"from diamond": {"static": {"r²SCAN": 0.98, "r²SCAN+rVV10": 1.03, "PBEsol": 0.96, "RPBE": 0.77}}, "from CH₄, leaving H₂": {"static": {"r²SCAN": 2.33, "r²SCAN+rVV10": 2.25, "PBEsol": 2.25, "RPBE": 2.22}, "with zero-point energies": {"r²SCAN": 1.76, "r²SCAN+rVV10": 1.68, "PBEsol": 1.71, "RPBE": 1.67}}}, "agreement": "r²SCAN, r²SCAN+rVV10, PBEsol and RPBE put the static solution energy from diamond from 0.77 to 1.03 eV, a spread of 27% of r²SCAN's value.", "log₁₀ of the solubility in this form": {"under CH₄ and H₂": {"100 °C": {"r²SCAN": -20.8, "r²SCAN+rVV10": -19.7, "PBEsol": -20.0, "RPBE": -19.5}, "400 °C": {"r²SCAN": -9.2, "r²SCAN+rVV10": -8.6, "PBEsol": -8.7, "RPBE": -8.5}, "800 °C": {"r²SCAN": -3.6, "r²SCAN+rVV10": -3.2, "PBEsol": -3.3, "RPBE": -3.2}}}, "r²SCAN's lowest form": {"form": "The guest lies 1.9 Å from the nearest site, which is one of Rh.", "guest's nearest atoms' distances, Å": {"Rh": [2.01, 2.01, 2.01, 2.01, 2.01, 2.01]}, "guest's Bader charge, e": -0.56, "guest's Bader volume, Å³": 6.4, "quanta of the guest's vibrations, meV": [70, 70, 70], "relaxation volume, Å³": 8.4, "strain energy of the fixed cell, eV": 0.04, "atoms around the guest (x y z from it, Å)": "Rh 0.00 0.00 -2.01; Rh 0.00 0.00 2.01; Rh -2.01 0.00 0.00; Rh 2.01 0.00 0.00; Rh 0.00 -2.01 0.00; Rh 0.00 2.01 0.00; Rh -1.93 -1.93 -1.93; Rh -1.93 1.93 -1.93; Rh 1.93 -1.93 -1.93; Rh 1.93 1.93 -1.93; Rh -1.93 -1.93 1.93; Rh -1.93 1.93 1.93; Rh 1.93 -1.93 1.93; Rh 1.93 1.93 1.93"}}, "at a vacancy": {"lone vacancy's formation energy, eV": {"r²SCAN": 1.81, "r²SCAN+rVV10": 2.0, "PBEsol": 2.13, "RPBE": 1.72}, "solution energy, with the making of the vacancy, eV": {"from diamond": {"static": {"r²SCAN": 2.28, "r²SCAN+rVV10": 2.48, "PBEsol": 2.54, "RPBE": 2.07}}, "from CH₄, leaving H₂": {"static": {"r²SCAN": 3.63, "r²SCAN+rVV10": 3.7, "PBEsol": 3.83, "RPBE": 3.51}, "with zero-point energies": {"r²SCAN": 3.06, "r²SCAN+rVV10": 3.13, "PBEsol": 3.28, "RPBE": 2.97}}}, "binding energy, eV": {"static": {"r²SCAN": 0.51, "r²SCAN+rVV10": 0.55, "PBEsol": 0.56, "RPBE": 0.42}, "with zero-point energies": {"r²SCAN": 0.52, "r²SCAN+rVV10": 0.55, "PBEsol": 0.56, "RPBE": 0.43}}, "agreement": "r²SCAN, r²SCAN+rVV10, PBEsol and RPBE put the static binding energy from 0.42 to 0.56 eV, a spread of 27% of r²SCAN's value.", "log₁₀ of the vacancies per host atom that would trap half of the guests": {"100 °C": {"r²SCAN": -7.8, "r²SCAN+rVV10": -8.3, "PBEsol": -8.4, "RPBE": -6.6}, "400 °C": {"r²SCAN": -4.7, "r²SCAN+rVV10": -5.0, "PBEsol": -5.0, "RPBE": -4.0}, "800 °C": {"r²SCAN": -3.2, "r²SCAN+rVV10": -3.4, "PBEsol": -3.4, "RPBE": -2.8}}, "log₁₀ of the solubility in this form, with vacancies in equilibrium": {"under CH₄ and H₂": {"100 °C": {"r²SCAN": -37.5, "r²SCAN+rVV10": -38.4, "PBEsol": -40.4, "RPBE": -36.2}, "400 °C": {"r²SCAN": -18.1, "r²SCAN+rVV10": -18.6, "PBEsol": -19.7, "RPBE": -17.4}, "800 °C": {"r²SCAN": -8.8, "r²SCAN+rVV10": -9.2, "PBEsol": -9.9, "RPBE": -8.4}}}, "in r²SCAN": {"form": "The guest lies 1.85 Å from the nearest site, which is one of Rh. Site with no atom of its own within 0.7 Å: Rh (1.8 Å from the guest).", "guest's nearest atoms' distances, Å": {"Rh": [1.97, 1.97, 1.97, 1.97, 2.02]}, "guest's Bader charge, e": -0.5, "guest's Bader volume, Å³": 8.0, "quanta of the guest's vibrations, meV": [51, 78, 78], "relaxation volume, Å³": 2.3, "strain energy of the fixed cell, eV": 0.0, "atoms around the guest (x y z from it, Å)": "Rh -1.97 0.01 0.00; Rh 1.97 0.01 0.00; Rh 0.00 0.01 -1.97; Rh 0.00 0.01 1.97; Rh 0.00 2.02 0.00; Rh -1.91 -1.89 -1.91; Rh 1.91 -1.89 -1.91; Rh -1.91 -1.89 1.91; Rh 1.91 -1.89 1.91; Rh -1.93 1.98 -1.93; Rh 1.93 1.98 -1.93; Rh -1.93 1.98 1.93; Rh 1.93 1.98 1.93"}}}, "run_times": ["a perfect crystal, relaxed in r²SCAN in VASP, 4 runs (1 to 2 atoms): 52 to 137 s each on 32 vCPUs (AMD EPYC, Intel Xeon).", "a perfect crystal, relaxed in PBEsol in VASP, 3 runs (1 to 2 atoms): 45 to 50 s each on 32 vCPUs (AMD EPYC).", "a perfect crystal, relaxed in RPBE in VASP, 3 runs (1 to 2 atoms): 35 to 49 s each on 32 vCPUs (AMD EPYC, Intel Xeon).", "a perfect crystal, relaxed in r²SCAN+rVV10 in VASP, 3 runs (1 to 2 atoms): 68 to 98 s each on 32 vCPUs (AMD EPYC).", "a reference gas, relaxed in r²SCAN in VASP, with its vibrations, 2 runs (2 to 5 atoms): 197 to 443 s each on 16 vCPUs (AMD EPYC).", "a reference gas, relaxed in PBEsol in VASP, with its vibrations, 2 runs (2 to 5 atoms): 195 to 223 s each on 16 vCPUs (AMD EPYC).", "a reference gas, relaxed in RPBE in VASP, with its vibrations, 2 runs (2 to 5 atoms): 90 to 269 s each on 16 vCPUs (AMD EPYC, Intel Xeon).", "a reference gas, relaxed in r²SCAN+rVV10 in VASP, with its vibrations, 2 runs (2 to 5 atoms): 550 to 2,214 s each on 16 vCPUs (AMD EPYC).", "single points in r²SCAN and r²SCAN+rVV10 in VASP, with Bader charges by critic2, and r²SCAN's levels on the fine mesh, 5 runs (107 to 109 atoms): 3,146 to 5,387 s each on 32 vCPUs (AMD EPYC, Intel Xeon).", "a PBEsol single point in VASP, on the coarse mesh, 5 runs (107 to 109 atoms): 1,050 to 1,644 s each on 16 vCPUs (AMD EPYC).", "a RPBE single point in VASP, on the coarse mesh, 5 runs (107 to 109 atoms): 965 to 1,622 s each on 16 vCPUs (AMD EPYC, Intel Xeon).", "a search for forms and paths with the learned potential PET-OMat-S 1.0, which only proposes structures (109 atoms): 294 s on 8 vCPUs (AMD EPYC).", "a search for forms and paths with the learned potential PET-MAD-S 1.6, which only proposes structures (109 atoms): 834 s on 8 vCPUs (AMD EPYC).", "the choice of the next runs, with any further paths from the learned potential PET-OMat-S 1.0, 3 runs: 2 s each on 4 vCPUs (AMD EPYC, Intel Xeon).", "a r²SCAN single point in VASP, to screen a proposed structure, 7 runs (108 to 109 atoms): 853 to 1,862 s each on 16 vCPUs (AMD EPYC, Intel Xeon).", "a r²SCAN relaxation in VASP, with the guest's force constants, 2 runs (108 to 109 atoms): 2,328 to 2,512 s each on 32 vCPUs (AMD EPYC).", "a r²SCAN search for a saddle in VASP, with the guest's force constants and a descent to its ends (109 atoms): 5,543 s on 32 vCPUs (AMD EPYC).", "PBEsol single points in VASP, with and without spin, 3 runs (108 to 109 atoms): 1,514 to 2,531 s each on 16 vCPUs (AMD EPYC, Intel Xeon).", "a search for single sites' forms with the learned potential PET-MAD-S 1.6, which only proposes structures (107 atoms): 250 s on 4 vCPUs (AMD EPYC).", "a search for single sites' forms with the learned potential PET-OMat-S 1.0, which only proposes structures (107 atoms): 107 s on 4 vCPUs (AMD EPYC).", "a r²SCAN relaxation in VASP (107 atoms): 1,115 s on 32 vCPUs (Intel Xeon).", "a search for the guest's forms at a vacancy with the learned potential PET-OMat-S 1.0, which only proposes structures (108 atoms): 180 s on 8 vCPUs (AMD EPYC).", "a search for the guest's forms at a vacancy with the learned potential PET-MAD-S 1.6, which only proposes structures (108 atoms): 263 s on 8 vCPUs (AMD EPYC)."]}